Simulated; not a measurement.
{"reaction": "TaCl5 + SiHCl3 → Ta(SiCl3)Cl4 + HCl", "what": "Silylation in the gas: the SiCl3 of SiHCl3 takes the place of Cl on Ta, and that leaves with its H.", "about": "One reaction of two uncharged molecules in the gas. The first is a precursor for atomic layer or chemical vapour deposition, a fragment of one or the product of its earlier exchanges, and the other a co-reactant, etchant, by-product or radical that it may meet. Such reactions run where doses overlap, and are only analogues of those on a surface. The reaction was listed by rule, so the same pair may react faster in another way, and its molecules may never have been made. Each is taken as a monomer, though some, such as BH3 and many of Al's, dimerise. Formulas show which atoms are joined, and no multiple bonds.", "method": {"program": "PySCF 2.15.1, in Gaussian basis sets with density fitting. Elements beyond Kr have scalar-relativistic core potentials, and lighter ones no relativity.", "search": "The learned potential OrbMol-v2 searched each molecule's shapes, conformers and spins. It sought the path from random guesses with the bonds half made, and by drawing the free molecules together, and followed each saddle down on both sides. Isomers of one complex are taken to interconvert freely.", "structures": "The lowest few forms of each molecule and the lowest path's saddles were relaxed in ωB97X-D3(BJ), in def2-TZVP with def2-SVP on C and H. So were that path's intermediates, and the reactants' complex and the deepest one where the potential binds them by over 34 kJ/mol, in one whole spin. That functional also gave the harmonic vibrations (by finite differences), the dipoles, the Mayer bond orders and the Hirshfeld charges, whose free atoms are spherical, spin-restricted Hartree–Fock ones.", "energies": "Single points on those structures in def2-TZVPD, with no counterpoise correction. ωB97M-V is the main method, and each molecule has the spin that is lowest in it. Open shells are unrestricted, and so is a singlet saddle, pair's complex or molecule with a partly filled d shell, where ωB97X-D3(BJ) finds that lower. Those states were tested for stability only in that functional, from which the others start. The d⁰ molecules of Cr, Ru and Os were tested too, unless a doubt says otherwise, but are taken as open shells only where all four functionals prefer that by 8 kJ/mol or more, since exact exchange favours it. Other singlet molecules are restricted and untested. r²SCAN has no exact exchange, and usually puts barriers too low. Spin–orbit coupling is left out, but for the levels of free O, OH and halogen atoms, which are from separate first-order PBE0 runs in our DFT code.", "CCSD(T)": "On restricted Hartree–Fock orbitals with a frozen core, in def2-TZVPP, plus MP2's change on going to def2-QZVPP. It isn't extrapolated to a complete basis. Transition metals' outer s and p shells, and the d shells of Ga to Br and In to I, are correlated in these valence bases with no counterpoise correction, which overbinds their saddles and complexes (by up to 26 kJ/mol, or 39%, in a few tests in MP2).", "thermal_terms": "Ideal gases at 1 bar, of rigid rotors with unscaled harmonic vibrations, each in one conformer. The entropy of modes under about 100 cm⁻¹ is damped by Grimme's formula. All the methods share these terms.", "rates": "Transition-state theory from the free reactants over each saddle, with Eckart's tunnelling. That is in series with their meeting, as hard spheres 5 Å across, and with the products' parting, by detailed balance with such a meeting (or for a single product, with its falling apart at kT/h). They're forward rates, in the limit of high pressure, with any complex in a steady state. An error of 10 kJ/mol changes one eightfold at 300 °C. The shared entropies' error can be tenfold too, and isn't in the spread."}, "known_errors": ["Against measurements on small molecules, ωB97M-V missed three of our five marks. Its reaction enthalpies are off by 7 kJ/mol on average (8%) in 27 cases with no transition metal, which passed, and by 20 (24%) in 14 with one, which missed. Its 16 rates of abstraction are off threefold on average, which passed. Its 12 other rates are off twentyfold, and their changes between like cases by 106%, which missed. The worst are its only two of transition metals: Ti(NMe2)4 with NH3 is ten million times too slow, for no known reason, and Fe(CO)4 with H2, which changes spin, 20,000 times too fast. Its 20 activation energies are off by 7 kJ/mol (42%), which missed. In that order CCSD(T), which lacks that Ti case, is off by 6%, 16%, elevenfold, eightfold and 21%. Four more cases have no calculated rate. Nearly all the rates are of silanes and germanes, and none is of Mo, W, Ru, Rh or Ir, nor of an exchange between centres, a silylation, an addition to an oxo or a transfer of O.", "In 47 random cases with a rate, most of them small, a separate search from other random starts gave one over ten times higher in 1 (2%), by 300,000 times, and over ten times lower in 2.", "DFT refines only the potential's lowest saddle for a stage, unless that fails. "], "molecules": {"TaCl5": {"spin": "singlet", "reacting_bonds": ["Ta–Cl 2.27 Å, order 1.22"], "charges_e": ["Ta +0.61"], "dipole_D": 0.0, "symmetry_number": 6}, "SiHCl3": {"spin": "singlet", "reacting_bonds": ["H–Si 1.47 Å, order 0.94"], "dipole_D": 0.83, "symmetry_number": 3}, "Ta(SiCl3)Cl4": {"spin": "singlet", "reacting_bonds": ["Ta–Si 2.56 Å, order 0.85"], "charges_e": ["Ta +0.47"], "dipole_D": 0.52, "symmetry_number": 1}, "HCl": {"spin": "singlet", "reacting_bonds": ["H–Cl 1.28 Å, order 0.99"], "dipole_D": 1.26, "symmetry_number": 1}}, "reaction_enthalpy_at_298_K_kJ_mol": {"ωB97M-V": 117.6, "PW6B95-D3(BJ)": 111.3, "PBE0-D3(BJ)": 112.3, "r²SCAN-D4": 128.5, "CCSD(T)": 119.7, "range": "17.2 kJ/mol, 15% of their mean size", "signs": "agree"}, "of_which_zero_point_kJ_mol": -6.0, "reaction_entropy_at_298_K_J_mol_K": -16.5, "ωB97M-V_reaction_free_energy_at_1_bar_kJ_mol": {"100 °C": 124.3, "200 °C": 126.5, "300 °C": 128.6, "400 °C": 130.8}, "paths": [{"whole_spin": "singlet", "tries": 192, "path": "The lowest found. A lower one may exist.", "stages": [{"saddle_between": "the reactants' complex and the products' complex, by descents in DFT", "imaginary_mode_cm-1": "215i", "enthalpy_over_the_free_reactants_at_298_K_kJ_mol": {"ωB97M-V": 151.5, "PW6B95-D3(BJ)": 133.6, "PBE0-D3(BJ)": 128.6, "r²SCAN-D4": 139.4, "CCSD(T)": 150.6, "range": "22.9 kJ/mol, 16% of their mean size", "signs": "agree"}, "of_which_zero_point_kJ_mol": -4.7, "entropy_at_298_K_J_mol_K": -175.1, "parting": ["Ta–Cl 2.76 Å, order 0.46", "H–Si 1.91 Å, order 0.20"], "forming": ["Ta–Si 2.73 Å, order 0.64", "H–Cl 1.41 Å, order 0.59"], "other_bonds_between_the_two": ["Ta–Cl 2.97 Å, order 0.23"], "charge_on_the_first_reactants_atoms_e": -0.05, "structure_Å": "Ta 0.00 0.00 0.00; Cl -1.05 -0.73 -1.91; Cl 1.96 -1.09 -0.36; Cl 0.87 1.96 -0.75; Cl -2.09 1.79 0.23; Cl 0.27 0.28 2.26; Cl -3.67 -2.07 -0.10; Si -2.09 -1.44 1.01; H -2.09 0.42 0.56; Cl -2.71 -1.35 2.93; Cl -0.55 -2.79 0.84"}]}], "rates": {"°C": [100, 200, 300, 400], "log10_rate_constant_cm3_per_molecule_and_s": {"ωB97M-V": [-36.9, -32.3, -29.2, -27.1], "PW6B95-D3(BJ)": [-34.3, -30.3, -27.6, -25.7], "PBE0-D3(BJ)": [-33.6, -29.7, -27.1, -25.3], "r²SCAN-D4": [-35.2, -30.9, -28.1, -26.1], "CCSD(T)": [-36.7, -32.2, -29.1, -27.0], "range": [3.3, 2.6, 2.1, 1.8]}, "ωB97M-V_log10_chance_per_collision": [-27.2, -22.7, -19.7, -17.6], "ωB97M-V_limited_at_300_°C_by": "a saddle", "ωB97M-V_tunnelling_factor_at_the_highest_saddle": [1.0, 1.0, 1.0, 1.0]}, "notes_on_the_results": {"doubts": ["In the product an atom bridges the metal and a Si (Si–Cl 2.11 Å, order 0.98), which its formula doesn't show."]}, "run_times": ["search over shapes, conformers and spins, with the learned potential OrbMol-v2, 4 runs (2 to 9 atoms): 10 to 36 s each on 4 vCPUs (AMD EPYC).", "ωB97X-D3(BJ) relaxations and vibrations, and single points in four functionals, in PySCF, 2 runs (5 to 6 atoms): 83 to 623 s each on 8 vCPUs (AMD EPYC, Intel Xeon).", "ωB97X-D3(BJ) relaxations and vibrations, and single points in four functionals, in PySCF (9 atoms): 2,107 s on 16 vCPUs (AMD EPYC).", "ωB97X-D3(BJ) relaxations and vibrations, and single points in four functionals, in PySCF (2 atoms): 8 s on 4 vCPUs (AMD EPYC).", "search for a reaction's path, with the learned potential OrbMol-v2, 2 runs (11 atoms): 204 to 675 s each on 16 vCPUs (AMD EPYC, Intel Xeon).", "ωB97X-D3(BJ) saddle search and vibrations, and single points in four functionals, in PySCF (11 atoms): 5,203 s on 16 vCPUs (AMD EPYC).", "CCSD(T) in a triple-zeta basis, and MP2 in that and a quadruple-zeta one, in PySCF, 2 runs (9 to 11 atoms): 2,092 to 5,456 s each on 32 vCPUs (AMD EPYC).", "CCSD(T) in a triple-zeta basis, and MP2 in that and a quadruple-zeta one, in PySCF (6 atoms): 460 s on 16 vCPUs (AMD EPYC).", "CCSD(T) in a triple-zeta basis, and MP2 in that and a quadruple-zeta one, in PySCF, 2 runs (2 to 5 atoms): 4 to 143 s each on 4 vCPUs (AMD EPYC)."]}